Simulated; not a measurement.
{"formula": "YAl5", "space_group": "P6_322", "property": "plasma frequency and Fermi velocity", "method": {"name": "r²SCAN", "program": "The DFT code and BoltzTraP2 26.3.1", "known_error": "In our tests on 28 metals, its plasma frequencies missed the measured ones by 13% in the median and were mostly too high, most of all in the magnets Fe and FeSn, at 1.7 and 2.6 times the measured."}, "notes": ["BoltzTraP2 interpolated the bands from 1800 irreducible k-points. The sums over the Fermi surface are at 300 K, without spin–orbit coupling. The plasma frequency is Drude's, unscreened. All electrons are taken to have one mean free path λ, which isn't calculated. Correlations that make electrons heavier are left out."], "structure": {"cell": {"a": 5.381, "c": 17.575}, "sites": [["Y", "4f", "1/3", "2/3", 0.1502], ["Al", "4e", 0, 0, 0.1126], ["Al", "4f", "1/3", "2/3", 0.6208], ["Al", "6g", 0.6387, 0, 0], ["Al", "6h", 0.8345, 0.669, 0.25]], "relaxed_in": "r²SCAN", "starting_structure": "a guess, made by putting other elements into another crystal's structure, and relaxing or resizing it with learned potentials"}, "values": {"plasma_frequency_eV": 4.09, "rms_fermi_velocity_1e5_m_per_s": 5.73, "resistivity_times_mean_free_path_1e-16_ohm_m2": 18.6, "lowest_plasma_frequency_eV": 3.19, "highest_plasma_frequency_eV": 4.47, "resistivity_times_mean_free_path_along_best_axis_1e-16_ohm_m2": 16.2, "resistivity_times_mean_free_path_along_worst_axis_1e-16_ohm_m2": 26.3}, "ground_state": {"method": "r²SCAN", "program": "dft", "energy_above_hull_meV_per_atom": 41, "magnetic_order": "none"}, "notes_on_the_results": {"notes": ["The plasma frequency is 4.47 eV in the ab plane and 3.19 along c, with a root mean square of 4.09. On their own k-mesh, these sums have 0.36 states per eV and atom at the Fermi level.", "The resistivity times λ is 16.2 × 10⁻¹⁶ Ω m² in the ab plane and 26.3 along c, with a harmonic mean of 18.6."]}, "run_times": {"this_property": ["r²SCAN single point with band energies, 12 runs (24 atoms, 192 k-points): from 13 s (bands at 24 k-points) to 75 s (bands at 900 k-points) on 16 vCPUs (AMD EPYC), summing to 8.3 min.", "BoltzTraP2, band interpolation and Boltzmann transport, 6 runs (24 atoms): from 3 s (11 bands, 24 irreducible k-points) to 48 s (12 bands, 1,800 irreducible k-points) on 4 vCPUs (AMD EPYC), summing to 83 s.", "Together these used 2.3 vCPU-hours."]}}